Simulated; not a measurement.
{"reaction": "Mo((CH3)3CN)2(N(CH3)2)2 + Si2H6 → Mo(SiH3NC(CH3)3)((CH3)3CN)(N(CH3)2)2(SiH3)", "what": "Addition in the gas: the Si–SiH3 bond of Si2H6 adds across Mo=(CH3)3CN, with SiH3 going to Mo.", "abbreviations": {"(CH3)3CN": "tert-butylimido, bound by N"}, "about": "One reaction of two uncharged molecules in the gas. The first is a precursor for atomic layer or chemical vapour deposition, a fragment of one or the product of its earlier exchanges, and the other a co-reactant, etchant, by-product or radical that it may meet. Such reactions run where doses overlap, and are only analogues of those on a surface. The reaction was listed by rule, so the same pair may react faster in another way, and its molecules may never have been made. Each is taken as a monomer, though some, such as BH3 and many of Al's, dimerise. Formulas show which atoms are joined, and no multiple bonds.", "method": {"program": "PySCF 2.15.1, in Gaussian basis sets with density fitting. Elements beyond Kr have scalar-relativistic core potentials, and lighter ones no relativity.", "search": "The learned potential OrbMol-v2 searched each molecule's shapes, conformers and spins. It sought the path from random guesses with the bonds half made, and by drawing the free molecules together, and followed each saddle down on both sides. Isomers of one complex are taken to interconvert freely.", "structures": "The lowest few forms of each molecule and the lowest path's saddles were relaxed in ωB97X-D3(BJ), in def2-TZVP with def2-SVP on C and H. So were that path's intermediates, and the reactants' complex and the deepest one where the potential binds them by over 34 kJ/mol, in one whole spin. That functional also gave the harmonic vibrations (by finite differences), the dipoles, the Mayer bond orders and the Hirshfeld charges, whose free atoms are spherical, spin-restricted Hartree–Fock ones.", "energies": "Single points on those structures in def2-TZVPD, with no counterpoise correction. ωB97M-V is the main method, and each molecule has the spin that is lowest in it. Open shells are unrestricted, and so is a singlet saddle, pair's complex or molecule with a partly filled d shell, where ωB97X-D3(BJ) finds that lower. Those states were tested for stability only in that functional, from which the others start. The d⁰ molecules of Cr, Ru and Os were tested too, unless a doubt says otherwise, but are taken as open shells only where all four functionals prefer that by 8 kJ/mol or more, since exact exchange favours it. Other singlet molecules are restricted and untested. r²SCAN has no exact exchange, and usually puts barriers too low. Spin–orbit coupling is left out, but for the levels of free O, OH and halogen atoms, which are from separate first-order PBE0 runs in our DFT code.", "thermal_terms": "Ideal gases at 1 bar, of rigid rotors with unscaled harmonic vibrations, each in one conformer. The entropy of modes under about 100 cm⁻¹ is damped by Grimme's formula. All the methods share these terms.", "rates": "Transition-state theory from the free reactants over each saddle, with Eckart's tunnelling. That is in series with their meeting, as hard spheres 5 Å across, and with the products' parting, by detailed balance with such a meeting (or for a single product, with its falling apart at kT/h). They're forward rates, in the limit of high pressure, with any complex in a steady state. An error of 10 kJ/mol changes one eightfold at 300 °C. The shared entropies' error can be tenfold too, and isn't in the spread."}, "known_errors": ["Against measurements on small molecules, ωB97M-V missed three of our five marks. Its reaction enthalpies are off by 7 kJ/mol on average (8%) in 27 cases with no transition metal, which passed, and by 20 (24%) in 14 with one, which missed. Its 16 rates of abstraction are off threefold on average, which passed. Its 12 other rates are off twentyfold, and their changes between like cases by 106%, which missed. The worst are its only two of transition metals: Ti(NMe2)4 with NH3 is ten million times too slow, for no known reason, and Fe(CO)4 with H2, which changes spin, 20,000 times too fast. Its 20 activation energies are off by 7 kJ/mol (42%), which missed. In that order CCSD(T), which lacks that Ti case, is off by 6%, 16%, elevenfold, eightfold and 21%. Four more cases have no calculated rate. Nearly all the rates are of silanes and germanes, and none is of Mo, W, Ru, Rh or Ir, nor of an exchange between centres, a silylation, an addition to an oxo or a transfer of O.", "In 47 random cases with a rate, most of them small, a separate search from other random starts gave one over ten times higher in 1 (2%), by 300,000 times, and over ten times lower in 2.", "DFT refines only the potential's lowest saddle for a stage, unless that fails. "], "molecules": {"Mo((CH3)3CN)2(N(CH3)2)2": {"spin": "singlet", "charges_e": ["Mo +0.76"], "dipole_D": 0.44, "symmetry_number": 2}, "Si2H6": {"spin": "singlet", "reacting_bonds": ["Si–Si 2.33 Å, order 0.95"], "charges_e": ["Si +0.20"], "dipole_D": 0.0, "symmetry_number": 6}, "Mo(SiH3NC(CH3)3)((CH3)3CN)(N(CH3)2)2(SiH3)": {"spin": "singlet", "reacting_bonds": ["Mo–Si 2.55 Å, order 0.95", "Si–N 1.74 Å, order 0.98"], "charges_e": ["Mo +0.69", "Si +0.31"], "dipole_D": 2.62, "symmetry_number": 1}}, "the_parted_bond_in_the_product": "Si–Si 3.80 Å, order 0.00", "of_which_zero_point_kJ_mol": 16.8, "reaction_entropy_at_298_K_J_mol_K": -220.7, "paths": [{"whole_spin": "singlet", "tries": 224, "path": "The lowest found. A lower one may exist.", "stages": [{"saddle_between": "the reactants' complex and the product, by descents in DFT", "imaginary_mode_cm-1": "198i", "enthalpy_over_the_free_reactants_at_298_K_kJ_mol": {"ωB97M-V": 140.7, "PW6B95-D3(BJ)": 121.1, "PBE0-D3(BJ)": 128.3, "r²SCAN-D4": 133.9, "range": "19.6 kJ/mol, 15% of their mean size", "signs": "agree"}, "of_which_zero_point_kJ_mol": 14.3, "entropy_at_298_K_J_mol_K": -231.4, "parting": ["Si–Si 2.44 Å, order 0.79"], "forming": ["Mo–Si 3.07 Å, order 0.30", "Si–N 2.01 Å, order 0.50"], "other_bonds_between_the_two": ["Mo–Si 2.90 Å, order 0.25"], "charge_on_the_first_reactants_atoms_e": 0.33, "structure_Å": "Mo 0.00 0.00 0.00; C 2.60 1.80 -2.49; H 3.32 1.85 -3.33; H 3.13 2.06 -1.56; H 1.81 2.54 -2.66; C 2.00 0.38 -2.40; C 3.10 -0.65 -2.13; H 3.85 -0.63 -2.93; H 2.67 -1.66 -2.07; H 3.61 -0.44 -1.17; C 1.25 0.05 -3.69; H 1.95 0.08 -4.54; H 0.80 -0.95 -3.65; H 0.45 0.78 -3.88; N 1.06 0.39 -1.29; C 0.02 -2.14 2.87; H 0.40 -2.79 3.67; H 0.37 -1.12 3.08; H -1.08 -2.15 2.89; C 0.53 -2.62 1.50; C 0.13 -4.09 1.34; H 0.53 -4.67 2.18; H 0.53 -4.52 0.41; H -0.96 -4.20 1.33; C 2.06 -2.48 1.45; H 2.36 -1.44 1.62; H 2.44 -2.81 0.47; H 2.53 -3.10 2.23; N -0.09 -1.78 0.45; C -2.78 0.68 0.85; H -3.72 0.72 0.28; H -2.86 1.38 1.71; H -2.66 -0.34 1.24; N -1.65 1.04 0.01; C -1.81 2.30 -0.68; H -2.72 2.29 -1.31; H -0.94 2.50 -1.32; H -1.91 3.13 0.04; C 0.16 1.33 2.61; H -0.01 2.43 2.56; H -0.81 0.84 2.68; H 0.72 1.11 3.54; N 0.91 0.89 1.44; C 2.26 1.42 1.43; H 2.25 2.52 1.42; H 2.80 1.06 0.54; H 2.81 1.09 2.32; Si -0.29 -2.52 -1.41; H 1.13 -2.98 -1.23; H -0.22 -2.73 -2.93; H -1.32 -3.54 -1.04; Si -2.01 -0.94 -2.13; H -3.22 -0.72 -1.30; H -2.46 -1.84 -3.22; H -1.70 0.35 -2.80"}]}], "rates": {"°C": [100, 200, 300, 400], "log10_rate_constant_cm3_per_molecule_and_s": {"ωB97M-V": [-38.1, -33.6, -30.6, -28.5], "PW6B95-D3(BJ)": [-35.3, -31.4, -28.8, -26.9], "PBE0-D3(BJ)": [-36.3, -32.2, -29.5, -27.5], "r²SCAN-D4": [-37.1, -32.8, -30.0, -27.9], "range": [2.8, 2.2, 1.8, 1.6]}, "ωB97M-V_log10_chance_per_collision": [-28.5, -24.1, -21.2, -19.1], "ωB97M-V_limited_at_300_°C_by": "a saddle", "ωB97M-V_tunnelling_factor_at_the_highest_saddle": [1.0, 1.0, 1.0, 1.0]}, "doubts": ["A single product has to lose its energy in collisions, so at a reactor's low pressure the rate can be far lower, or the product may fall apart in another way."], "run_times": ["search over shapes, conformers and spins, with the learned potential OrbMol-v2, 2 runs (47 to 55 atoms): 395 to 492 s each on 16 vCPUs (AMD EPYC).", "ωB97X-D3(BJ) relaxations and vibrations, and single points in four functionals, in PySCF, 5 runs (47 to 55 atoms): 9,578 to 32,695 s each on 32 vCPUs (AMD EPYC, Intel Xeon).", "search over shapes, conformers and spins, with the learned potential OrbMol-v2 (8 atoms): 16 s on 4 vCPUs (Intel Xeon).", "ωB97X-D3(BJ) relaxations and vibrations, and single points in four functionals, in PySCF (8 atoms): 60 s on 4 vCPUs (AMD EPYC).", "search for a reaction's path, with the learned potential OrbMol-v2 (55 atoms): 5,704 s on 16 vCPUs (AMD EPYC).", "a saddle search in PySCF, with no result as it passed its time limit: 60,004 s on 32 vCPUs (AMD EPYC).", "ωB97X-D3(BJ) saddle search and vibrations, and single points in four functionals, in PySCF (55 atoms): 42,543 s on 60 vCPUs (Intel Xeon).", "search for a reaction's path, with the learned potential OrbMol-v2 (55 atoms): 5,293 s on 32 vCPUs (AMD EPYC).", "search for forms with the ligands in other places, with the learned potential OrbMol-v2 (55 atoms): 285 s on 4 vCPUs (AMD EPYC)."]}